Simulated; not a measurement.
{"formula": "BaCm(CO3)2F", "space_group": "R-3m", "property": "Bader charges", "method": {"name": "r²SCAN, with Bader's analysis of the density", "program": "our DFT code", "known_error": "In our tests on over 100 crystals, our DFT code's and VASP's mean charges of an element differed by 0.01 e in the median, and by about 0.3 e at most, in perchlorates, where our DFT code's match a calculation with all the electrons."}, "notes": ["A Bader charge is not an oxidation state: in a salt it's usually smaller, and in an alloy it also counts how the atoms share the space.", "Our own script averages the atoms' charges, and gives any maximum of the density on a bond between two like atoms of a non-metal or metalloid to those atoms.", "The values leave out spin–orbit coupling.", "The remaining notes are on the crystal's structure and ground state.", "Nearly all the compounds of Cm from which the hull is built are copies of like elements' compounds, so a missing competing phase is likelier than usual.", "The gap in r²SCAN is typically 20 to 30% too narrow, by our tests.", "With spin–orbit coupling a gap in r²SCAN is usually too narrow, so it needn't be nearer the real one than the gap without.", "r²SCAN can choose the wrong magnetic order, or give one to a crystal that really has none."], "caution": "The crystal's structure or ground state is in some doubt; see the notes after the results.", "structure": {"cell": {"a": 5.036, "c": 37.96}, "sites": [["Ba", "3a", 0, 0, 0], ["Ba", "3b", 0, 0, 0.5], ["Cm", "6c", 0, 0, 0.245], ["C", "6c", 0, 0, 0.1069], ["C", "6c", 0, 0, 0.374], ["O", "18h", 0.1469, 0.8531, 0.106], ["O", "18h", 0.1472, 0.8528, 0.3731], ["F", "6c", 0, 0, 0.1843]], "relaxed_in": "r²SCAN", "starting_structure": "a guess, made by putting other elements into another crystal's structure, with its cell estimated from like compounds, by learned potentials and a fit to DFT's volumes"}, "values": {"mean_charges_e": {"Ba": 1.72, "Cm": 2.27, "C": 2.37, "O": -1.32, "F": -0.82}, "mean_basin_volumes_Å3": {"Ba": 23.5, "Cm": 16.0, "C": 3.0, "O": 13.1, "F": 14.8}}, "ground_state": {"method": "r²SCAN", "program": "our DFT code", "energy_above_hull_meV_per_atom": 0, "magnetic_order": "antiferromagnetic"}, "notes_on_the_results": {"notes": ["The remaining notes are on the crystal's structure and ground state.", "The ground state's band edges weren't searched for again with spin–orbit coupling, so its gap with that may be too wide."]}, "run_times": {"this_property": ["Our DFT code, r²SCAN single point with Bader charges (44 atoms, 98 k-points, spin-polarised): 1.8 min on 16 vCPUs (Intel Xeon)."]}}